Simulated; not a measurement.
{"reaction": "Al(CH3)2Cl + HBr → Al(CH3)2Br + HCl", "what": "Protolysis in the gas: the Br of HBr takes the place of Cl on Al, and that leaves with its H.", "about": "One reaction of two uncharged molecules in the gas. The first is a precursor for atomic layer or chemical vapour deposition, a fragment of one or the product of its earlier exchanges, and the other a co-reactant, etchant, by-product or radical that it may meet. Such reactions run where doses overlap, and are only analogues of those on a surface. The reaction was listed by rule, so the same pair may react faster in another way, and its molecules may never have been made. Each is taken as a monomer, though some, such as BH3 and many of Al's, dimerise. Formulas show which atoms are joined, and no multiple bonds.", "method": {"program": "PySCF 2.15.1, in Gaussian basis sets with density fitting. Elements beyond Kr have scalar-relativistic core potentials, and lighter ones no relativity.", "search": "The learned potential OrbMol-v2 searched each molecule's shapes, conformers and spins. It sought the path from random guesses with the bonds half made, and by drawing the free molecules together, and followed each saddle down on both sides. Isomers of one complex are taken to interconvert freely.", "structures": "The lowest few forms of each molecule and the lowest path's saddles were relaxed in ωB97X-D3(BJ), in def2-TZVP with def2-SVP on C and H. So were that path's intermediates, and the reactants' complex and the deepest one where the potential binds them by over 34 kJ/mol, in one whole spin. That functional also gave the harmonic vibrations (by finite differences), the dipoles, the Mayer bond orders and the Hirshfeld charges, whose free atoms are spherical, spin-restricted Hartree–Fock ones.", "energies": "Single points on those structures in def2-TZVPD, with no counterpoise correction. ωB97M-V is the main method, and each molecule has the spin that is lowest in it. Open shells are unrestricted, and so is a singlet saddle, pair's complex or molecule with a partly filled d shell, where ωB97X-D3(BJ) finds that lower. Those states were tested for stability only in that functional, from which the others start. The d⁰ molecules of Cr, Ru and Os were tested too, unless a doubt says otherwise, but are taken as open shells only where all four functionals prefer that by 8 kJ/mol or more, since exact exchange favours it. Other singlet molecules are restricted and untested. r²SCAN has no exact exchange, and usually puts barriers too low. Spin–orbit coupling is left out, but for the levels of free O, OH and halogen atoms, which are from separate first-order PBE0 runs in our DFT code.", "CCSD(T)": "On restricted Hartree–Fock orbitals with a frozen core, in def2-TZVPP, plus MP2's change on going to def2-QZVPP. It isn't extrapolated to a complete basis. Transition metals' outer s and p shells, and the d shells of Ga to Br and In to I, are correlated in these valence bases with no counterpoise correction, which overbinds their saddles and complexes (by up to 26 kJ/mol, or 39%, in a few tests in MP2).", "thermal_terms": "Ideal gases at 1 bar, of rigid rotors with unscaled harmonic vibrations, each in one conformer. The entropy of modes under about 100 cm⁻¹ is damped by Grimme's formula. All the methods share these terms.", "rates": "Transition-state theory from the free reactants over each saddle, with Eckart's tunnelling. That is in series with their meeting, as hard spheres 5 Å across, and with the products' parting, by detailed balance with such a meeting (or for a single product, with its falling apart at kT/h). They're forward rates, in the limit of high pressure, with any complex in a steady state. An error of 10 kJ/mol changes one eightfold at 300 °C. The shared entropies' error can be tenfold too, and isn't in the spread."}, "known_errors": ["Against measurements on small molecules, ωB97M-V missed three of our five marks. Its reaction enthalpies are off by 7 kJ/mol on average (8%) in 27 cases with no transition metal, which passed, and by 20 (24%) in 14 with one, which missed. Its 16 rates of abstraction are off threefold on average, which passed. Its 12 other rates are off twentyfold, and their changes between like cases by 106%, which missed. The worst are its only two of transition metals: Ti(NMe2)4 with NH3 is ten million times too slow, for no known reason, and Fe(CO)4 with H2, which changes spin, 20,000 times too fast. Its 20 activation energies are off by 7 kJ/mol (42%), which missed. In that order CCSD(T), which lacks that Ti case, is off by 6%, 16%, elevenfold, eightfold and 21%. Four more cases have no calculated rate. Nearly all the rates are of silanes and germanes, and none is of Mo, W, Ru, Rh or Ir, nor of an exchange between centres, a silylation, an addition to an oxo or a transfer of O.", "In 47 random cases with a rate, most of them small, a separate search from other random starts gave one over ten times higher in 1 (2%), by 300,000 times, and over ten times lower in 2.", "DFT refines only the potential's lowest saddle for a stage, unless that fails. "], "molecules": {"Al(CH3)2Cl": {"spin": "singlet", "reacting_bonds": ["Al–Cl 2.11 Å, order 1.14"], "charges_e": ["Al +0.58"], "dipole_D": 2.18, "symmetry_number": 2}, "HBr": {"spin": "singlet", "reacting_bonds": ["H–Br 1.42 Å, order 0.99"], "dipole_D": 0.95, "symmetry_number": 1}, "Al(CH3)2Br": {"spin": "singlet", "reacting_bonds": ["Al–Br 2.27 Å, order 1.12"], "charges_e": ["Al +0.55"], "dipole_D": 2.3, "symmetry_number": 2}, "HCl": {"spin": "singlet", "reacting_bonds": ["H–Cl 1.28 Å, order 0.99"], "dipole_D": 1.26, "symmetry_number": 1}}, "reaction_enthalpy_at_298_K_kJ_mol": {"ωB97M-V": 1.4, "PW6B95-D3(BJ)": 1.0, "PBE0-D3(BJ)": -0.4, "r²SCAN-D4": 1.9, "CCSD(T)": 0.2, "range": "2.3 kJ/mol, of values near zero", "signs": "too near zero to tell"}, "of_which_zero_point_kJ_mol": 1.0, "reaction_entropy_at_298_K_J_mol_K": -1.4, "ωB97M-V_reaction_free_energy_at_1_bar_kJ_mol": {"100 °C": 1.9, "200 °C": 2.1, "300 °C": 2.3, "400 °C": 2.4}, "paths": [{"whole_spin": "singlet", "tries": 192, "path": "The lowest found. A lower one may exist.", "stages": [{"saddle_between": "the reactants' complex and the products' complex, by descents in DFT", "imaginary_mode_cm-1": "509i", "enthalpy_over_the_free_reactants_at_298_K_kJ_mol": {"ωB97M-V": -10.6, "PW6B95-D3(BJ)": -17.6, "PBE0-D3(BJ)": -28.5, "r²SCAN-D4": -31.2, "CCSD(T)": -8.0, "range": "23.2 kJ/mol, 121% of their mean size", "signs": "agree"}, "of_which_zero_point_kJ_mol": -0.8, "entropy_at_298_K_J_mol_K": -151.8, "parting": ["Al–Cl 2.31 Å, order 0.68", "H–Br 1.66 Å, order 0.51"], "forming": ["Al–Br 2.52 Å, order 0.57", "H–Cl 1.61 Å, order 0.39"], "charge_on_the_first_reactants_atoms_e": -0.03, "structure_Å": "Al 0.00 0.00 0.00; C 1.57 -1.08 0.33; H 1.95 -0.94 1.36; H 2.39 -0.83 -0.36; H 1.35 -2.16 0.21; C -1.03 0.19 -1.63; H -1.47 -0.77 -1.94; H -0.40 0.55 -2.46; H -1.86 0.91 -1.51; Cl -1.42 -0.10 1.81; Br 0.43 2.30 0.93; H -0.65 1.31 1.71"}], "lowest_complexes_found": [{"what": "the products' complex", "enthalpy_over_the_free_reactants_at_298_K_kJ_mol": {"ωB97M-V": -27.2, "PW6B95-D3(BJ)": -27.5, "PBE0-D3(BJ)": -30.6, "r²SCAN-D4": -27.6, "range": "3.4 kJ/mol, 12% of their mean size", "signs": "agree"}, "entropy_at_298_K_J_mol_K": -127.3, "parting": ["Al–Cl 2.63 Å, order 0.31", "H–Br 2.68 Å, order 0.04"], "forming": ["Al–Br 2.31 Å, order 0.99", "H–Cl 1.29 Å, order 0.92"], "charge_on_the_first_reactants_atoms_e": 0.11}]}], "rates": {"°C": [100, 200, 300, 400], "log10_rate_constant_cm3_per_molecule_and_s": {"ωB97M-V": [-12.8, -12.9, -12.9, -12.9], "PW6B95-D3(BJ)": [-11.9, -12.2, -12.3, -12.4], "PBE0-D3(BJ)": [-10.4, -11.0, -11.3, -11.5], "r²SCAN-D4": [-10.2, -10.7, -11.1, -11.3], "CCSD(T)": [-13.2, -13.2, -13.2, -13.1], "range": [3.0, 2.5, 2.1, 1.8]}, "ωB97M-V_log10_chance_per_collision": [-3.3, -3.5, -3.6, -3.6], "ωB97M-V_limited_at_300_°C_by": "a saddle", "ωB97M-V_tunnelling_factor_at_the_highest_saddle": [1.0, 1.0, 1.0, 1.0]}, "doubts": ["Some of these results are doubtful; see the notes after them."], "notes_on_the_results": {"doubts": ["Its highest saddle lies below the free reactants in electronic energy, where transition-state theory overstates the rate. No barrier was sought on the way into the complex before it."]}, "run_times": ["search over shapes, conformers and spins, with the learned potential OrbMol-v2, 4 runs (2 to 10 atoms): 10 to 28 s each on 4 vCPUs (AMD EPYC, Intel Xeon).", "ωB97X-D3(BJ) relaxations and vibrations, and single points in four functionals, in PySCF, 4 runs (2 to 10 atoms): 8 to 243 s each on 4 vCPUs (AMD EPYC).", "search for a reaction's path, with the learned potential OrbMol-v2, 2 runs (12 atoms): 215 to 412 s each on 16 vCPUs (AMD EPYC).", "ωB97X-D3(BJ) saddle search and vibrations, and single points in four functionals, in PySCF (12 atoms): 537 s on 8 vCPUs (AMD EPYC).", "ωB97X-D3(BJ) relaxation of a complex, its vibrations, and single points in four functionals, in PySCF (12 atoms): 292 s on 8 vCPUs (AMD EPYC).", "CCSD(T) in a triple-zeta basis, and MP2 in that and a quadruple-zeta one, in PySCF (12 atoms): 1,464 s on 16 vCPUs (AMD EPYC).", "CCSD(T) in a triple-zeta basis, and MP2 in that and a quadruple-zeta one, in PySCF, 2 runs (10 atoms): 167 to 348 s each on 8 vCPUs (AMD EPYC).", "CCSD(T) in a triple-zeta basis, and MP2 in that and a quadruple-zeta one, in PySCF, 2 runs (2 atoms): 4 to 6 s each on 4 vCPUs (AMD EPYC)."]}